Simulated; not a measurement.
{"material": "amorphous Al₅₇Si₄₃ oxynitride with 12% N", "family": "silicate, aluminate and oxynitride glasses", "design": {"Al": 57, "Mg": 0, "Sr": 0, "La": 0, "Y": 0, "Sc": 0, "Ta": 0, "Ti": 0, "nitrogen": 12}, "nominal_atomic_percent": {"Al": 21.77, "Si": 16.43, "O": 54.39, "N": 7.42}, "method": "One small cell of this glass, which a learned potential quenched from the melt. r²SCAN in the DFT code relaxed the atoms without spin, in a cell whose volume the potential had set, and HSE06 was run on the result. A gap lies between a cell's highest filled and lowest empty levels at Γ, so tail and defect states count. The formation energy is from the elements' crystals and O₂ and N₂ molecules, with no correction. The quench is many orders of magnitude faster than any real melt's, and the glass has no hydrogen or pores, so a deposited film may be denser or lighter. This composition may crystallise, unmix or lose nitrogen when it is really melted.", "check_against_measurements": "None of these values has been checked against measurements.", "atoms_in_the_cell": {"Al": 18, "N": 6, "O": 46, "Si": 14}, "shows_crystalline_order": false, "formation_energy_ev_per_atom": -2.753, "r2scan_gap_ev": 3.793, "hse06_gap_ev": 4.765, "relaxation": {"converged": true, "steps": 7, "energy_change_ev": -0.091, "largest_force_left_ev_per_angstrom": 0.016}, "structure_from_the_learned_potential": {"cubic_cell_side_angstrom": 10.167, "positions_angstrom": {"Al": [[7.092, 9.376, 2.21], [4.28, 9.533, 2.39], [2.525, 0.892, 4.759], [1.096, 8.853, 6.722], [4.999, 0.145, 9.683], [9.731, 9.709, 4.613], [6.885, 9.448, 7.835], [1.692, 9.603, 9.428], [0.692, 4.088, 8.65], [2.917, 6.753, 8.568], [0.499, 6.894, 4.572], [7.9, 2.409, 5.461], [1.655, 8.928, 2.358], [6.659, 9.905, 4.767], [2.941, 6.216, 5.243], [1.292, 5.396, 0.777], [1.217, 3.763, 4.39], [9.913, 2.328, 0.364]], "N": [[6.819, 6.076, 9.687], [9.227, 6.224, 5.46], [5.53, 6.48, 2.151], [5.706, 8.98, 3.52], [3.213, 8.069, 2.227], [2.633, 0.403, 2.914]], "O": [[9.291, 5.064, 8.02], [3.951, 0.444, 5.645], [7.076, 7.046, 4.563], [9.279, 7.328, 9.401], [0.088, 3.798, 5.74], [5.284, 1.859, 9.906], [5.214, 4.329, 0.63], [5.962, 8.613, 9.091], [8.235, 0.105, 8.483], [0.746, 8.889, 0.703], [1.784, 7.492, 5.717], [8.482, 2.101, 1.277], [8.146, 10.006, 3.76], [4.121, 6.926, 10.095], [0.132, 6.513, 1.473], [1.608, 5.501, 4.173], [0.421, 3.951, 0.264], [3.307, 9.976, 9.856], [7.025, 8.924, 6.161], [4.43, 6.694, 4.598], [7.581, 4.552, 1.812], [7.619, 6.982, 7.399], [0.626, 0.024, 8.028], [9.696, 2.323, 8.732], [6.025, 2.46, 2.259], [4.535, 6.716, 7.801], [2.43, 2.679, 5.253], [1.142, 0.018, 5.386], [1.978, 8.22, 8.227], [1.934, 3.138, 7.884], [8.323, 8.462, 1.424], [9.453, 8.599, 5.999], [5.495, 0.421, 7.798], [3.458, 2.586, 1.534], [4.438, 2.73, 6.912], [1.717, 5.605, 9.156], [0.376, 8.426, 3.529], [5.641, 9.879, 1.211], [7.707, 3.911, 6.299], [1.217, 2.781, 2.952], [3.058, 4.966, 6.424], [9.019, 1.25, 6.252], [6.352, 1.372, 5.524], [1.148, 1.33, 0.765], [8.141, 2.773, 3.8], [2.805, 5.456, 1.597]], "Si": [[3.849, 6.673, 1.593], [4.993, 1.282, 6.52], [4.982, 2.765, 1.003], [8.071, 7.458, 5.855], [2.123, 1.806, 2.001], [7.597, 2.964, 2.315], [9.42, 0.969, 7.831], [2.961, 3.398, 6.698], [9.068, 4.771, 6.258], [5.669, 7.23, 3.755], [9.62, 7.794, 0.767], [8.258, 6.276, 8.715], [6.374, 5.376, 1.092], [5.476, 7.047, 9.075]]}}, "structure_relaxed_by_dft": {"cubic_cell_side_angstrom": 10.167, "positions_angstrom": {"Al": [[7.083, 9.379, 2.182], [4.291, 9.536, 2.397], [2.524, 0.923, 4.762], [1.094, 8.844, 6.68], [4.962, 0.172, 9.685], [9.732, 9.691, 4.558], [6.882, 9.446, 7.843], [1.706, 9.524, 9.36], [0.682, 4.076, 8.673], [2.941, 6.676, 8.495], [0.513, 6.88, 4.524], [7.872, 2.423, 5.484], [1.681, 8.942, 2.324], [6.665, 9.907, 4.779], [2.958, 6.226, 5.234], [1.307, 5.396, 0.774], [1.226, 3.763, 4.416], [9.896, 2.33, 0.402]], "N": [[6.831, 6.072, 9.687], [9.255, 6.208, 5.458], [5.538, 6.478, 2.154], [5.711, 8.991, 3.523], [3.231, 8.079, 2.192], [2.658, 0.419, 2.919]], "O": [[9.298, 5.044, 8.017], [3.914, 0.459, 5.703], [7.111, 7.051, 4.546], [9.302, 7.276, 9.422], [0.081, 3.77, 5.742], [5.206, 1.881, 9.913], [5.215, 4.335, 0.635], [5.959, 8.608, 9.089], [8.251, 0.063, 8.51], [0.761, 8.87, 0.662], [1.799, 7.528, 5.642], [8.467, 2.088, 1.312], [8.143, 10.024, 3.754], [4.132, 6.907, 10.071], [0.151, 6.51, 1.502], [1.632, 5.488, 4.182], [0.391, 3.962, 0.284], [3.284, 9.962, 9.814], [7.033, 8.921, 6.17], [4.464, 6.684, 4.609], [7.577, 4.546, 1.816], [7.649, 6.987, 7.405], [0.629, 0.006, 7.988], [9.696, 2.291, 8.77], [6.003, 2.462, 2.251], [4.576, 6.72, 7.769], [2.472, 2.725, 5.268], [1.115, 0.046, 5.342], [1.98, 8.163, 8.164], [1.928, 3.131, 7.902], [8.331, 8.457, 1.423], [9.454, 8.598, 5.944], [5.51, 0.451, 7.82], [3.43, 2.63, 1.565], [4.434, 2.763, 6.951], [1.722, 5.585, 9.161], [0.383, 8.437, 3.479], [5.633, 9.889, 1.2], [7.699, 3.932, 6.308], [1.189, 2.757, 2.999], [2.999, 5.029, 6.503], [8.984, 1.284, 6.297], [6.327, 1.368, 5.528], [1.123, 1.345, 0.816], [8.107, 2.788, 3.82], [2.812, 5.469, 1.603]], "Si": [[3.866, 6.676, 1.574], [4.983, 1.307, 6.55], [4.948, 2.783, 1.012], [8.091, 7.449, 5.849], [2.113, 1.822, 2.021], [7.57, 2.962, 2.329], [9.413, 0.959, 7.847], [2.962, 3.434, 6.733], [9.076, 4.755, 6.246], [5.694, 7.237, 3.756], [9.635, 7.779, 0.777], [8.269, 6.256, 8.715], [6.379, 5.37, 1.094], [5.484, 7.04, 9.062]]}}, "run_times": ["a learned potential's quench at 7 K/ps in LAMMPS, 4 melts to a run, 4 runs (401 to 403 atoms): 4,603 to 5,220 s each on 4 vCPUs (AMD EPYC).", "a learned potential's quench of 6 small cells in LAMMPS (81 atoms): 275 s on 4 vCPUs (AMD EPYC).", "r²SCAN relaxation, 6 runs (76 to 84 atoms): 13 to 25 s each on 16 vCPUs (AMD EPYC).", "r²SCAN single point, 6 runs (76 to 84 atoms): 5 to 8 s each on 16 vCPUs (AMD EPYC).", "HSE06 single point, 6 runs (76 to 84 atoms): 10 to 19 s each on 16 vCPUs (AMD EPYC, Intel Xeon)."]}